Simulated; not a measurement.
{"property": "how strain changes a point defect's energies", "host": "diamond", "formula": "C", "defect": "As on a site of C paired with Mg on a site of C", "symbol": "As_C–Mg_C", "method": "Plane-wave PAW DFT, in a supercell of 256 sites with one k-point away from Γ, Gaussian smearing of 0.01 eV and no symmetry, at 0 K and without vibrations, dispersion or spin–orbit coupling. Each charge starts from its own lowest site, structure and spin, which a search of many sites, rebonded shapes and random moves had found in r²SCAN and HSE06, without strain and with an older build. Other low shapes or spins were tried again here, and any that came lower was taken. HSE06 relaxed the atoms to 0.005 eV/Å without strain, and to 0.01 at each strain of the series. DD-r²SCAN and r²SCAN each moved the atoms again, without strain. Each method has its own lattice and elastic constants, and its cutoff's middle is 390 eV in HSE06, 450 eV in DD-r²SCAN and 450 eV in r²SCAN. DD-r²SCAN is a dielectric-dependent global hybrid on r²SCAN, whose 17.3% of exact exchange is the inverse of r²SCAN's optical permittivity. G₀W₀ gives only the slope of the host's gap, on r²SCAN's orbitals and lattice and among 6×6×6 k-points. Each relaxed cell was searched for lower electronic states, with an open shell's net spin held. A strained one starts from the unstrained structure and magnetic order, so another form may come lower under strain. Dipoles come from the stress less the perfect supercell's, averaged over the defect's own symmetry. Charged formation energies have Kumagai and Oba's correction, with r²SCAN's static permittivity and its slope in the strain. Their dipoles take the band edge's own slope, in place of the program's estimated offset.", "known_error": "Against measurements, and as a share of their mean size, HSE06 missed the volumes of 12 dopants in Si, Ge, GaAs and diamond by 20% on average, the pressure shifts of 16 levels in Si, Ge, GaAs and InP by 19%, and the traceless dipoles of 6 defects in Si and diamond by 26%, with every clear sign right. Most of those levels' shifts are largely the band's own. No other host was checked, and so no oxide or nitride.", "definitions": "Strain and stress are positive in tension. The conventional cell's a lies along x and its b in the plane of x and y, and tensors are listed as xx, yy, zz, yz, xz and xy. The elastic dipole is minus the formation energy's slope in the strain, with the atoms' chemical potentials fixed. The relaxation volume is that energy's slope in the pressure, where 1 Å³ is 6.24 meV/GPa. It's the crystal's change of volume at a fixed number of sites. An atom's listed neighbours are only its nearest, and may leave out bonds that are over about a tenth longer. A charged defect's values depend on where its electrons go, and have the Fermi level tied to the valence band's top unless they name the conduction band. Where a strain splits either edge, dipoles and slopes take its mean, while the series takes the highest valence state and the lowest conduction one. Under biaxial strain the crystal is a film on the named plane with a free face, and under uniaxial stress a bar along the named direction with free sides, both by linear elasticity. Slopes are for the printed orientation under each equivalent plane or direction. The series takes at each sign the one that lowers the energy most, as if the defect could turn. Each charge is oriented and turned by itself, so the difference of two charges' printed slopes needn't be a level's.", "notes": [], "host_crystal": {"space_group": "Fd-3m", "a_b_c_Å": {"HSE06": [3.545, 3.545, 3.545], "DD-r²SCAN": [3.546, 3.546, 3.546], "r²SCAN": [3.56, 3.56, 3.56]}, "volume_per_atom_Å3": {"HSE06": 5.57, "DD-r²SCAN": 5.57, "r²SCAN": 5.64}, "bulk_modulus_GPa": {"HSE06": 471, "DD-r²SCAN": 471, "r²SCAN": 451}, "elastic_constants_in_HSE06_GPa": {"C11": 1138, "C12": 137, "C44": 609}, "band_gap_eV": {"HSE06": 5.33, "DD-r²SCAN": 5.62, "r²SCAN": 4.36}, "gap_under_pressure_meV_per_GPa": {"HSE06": 5.3, "DD-r²SCAN": 5.4, "r²SCAN": 5.1, "G₀W₀": 6.2}, "dipole_to_add_per_unit_charge_for_the_conduction_band_in_HSE06_eV": [2.5, 2.5, 2.5, 0.0, 0.0, 0.0]}, "states": [{"charge": 1, "net_spin_μB": 0, "structure_in_HSE06": {"point_group_within_0.04_Å": "3m", "in_words": "One As has 3 C at 1.85 Å and 1 Mg at 2.20 Å, and lies 0.43 Å from a site of C, which in the perfect crystal has 4 neighbours at a mean 1.53 Å. One Mg lies between the sites, with 6 C at 1.83 to 1.84 Å, 3 C at 2.10 Å and 1 As at 2.20 Å. A site of C, which in the perfect crystal has 4 neighbours at a mean 1.53 Å, is empty, with 1 As at 1.11 Å and 3 C at 1.76 Å from its middle.", "nearest_atoms_Å": ["As -0.64 0.64 -0.64", "Mg 0.63 -0.63 0.63", "C 0.95 -0.95 -1.14", "C -1.14 -0.95 0.95", "C 0.95 1.14 0.95", "C 1.84 -1.84 -0.08", "C -0.08 -1.84 1.84", "C 1.84 0.08 1.84", "C 0.14 1.83 -1.83", "C -1.83 -0.14 -1.83", "C -1.83 1.83 0.14", "C 0.88 -2.71 0.88", "C 2.71 -0.88 0.88", "C 0.88 -0.88 2.71"]}, "Bader_charges_and_volumes_in_HSE06": "As +1.53 e and 8.6 Å³; Mg +1.64 e and 3.1 Å³", "elastic_dipole_eV": {"HSE06": [49.9, 49.9, 49.9, 16.9, -16.9, 16.9], "DD-r²SCAN": [50.2, 50.2, 50.2, 17.1, -17.1, 17.1], "r²SCAN": [49.7, 49.7, 49.7, 16.5, -16.5, 16.5]}, "relaxation_volume_Å3": {"HSE06": 17.0, "DD-r²SCAN": 17.1, "r²SCAN": 17.7}, "relaxation_volume_with_the_Fermi_level_at_the_conduction_band_Å3": {"HSE06": 17.8, "DD-r²SCAN": 18.0, "r²SCAN": 18.5}, "slopes_of_the_formation_energy": {"meV_per_%_of_biaxial_strain": {"(0 0 1), (0 1 0), (1 0 0)": {"HSE06": -878, "DD-r²SCAN": -893, "r²SCAN": -887}}, "meV_per_%_of_strain_under_uniaxial_stress": {"[1 1 0], [1 0 -1], [0 1 1]": {"HSE06": -605, "DD-r²SCAN": -615, "r²SCAN": -605}, "[1 -1 0], [1 0 1], [0 1 -1]": {"HSE06": -264, "DD-r²SCAN": -269, "r²SCAN": -271}}}}, {"charge": 0, "net_spin_μB": 1, "structure_in_HSE06": {"point_group_within_0.04_Å": "3m", "in_words": "One Mg lies between the sites, with 6 C at 1.82 to 1.91 Å, 3 C at 2.18 Å and 1 As at 2.19 Å. One As has 3 C at 1.82 Å and 1 Mg at 2.19 Å, and lies 0.31 Å from a site of C, which in the perfect crystal has 4 neighbours at a mean 1.53 Å. A site of C, which in the perfect crystal has 4 neighbours at a mean 1.53 Å, is empty, with 1 As at 1.23 Å and 3 C at 1.83 Å from its middle. The host's other largest moves are C by 0.31 Å, C by 0.31 Å and C by 0.31 Å. The largest moments, in μB, are 0.23 on As, 0.11 on C, 0.11 on C and 0.11 on C.", "nearest_atoms_Å": ["Mg -0.61 0.61 -0.61", "As 0.66 -0.66 0.66", "C -1.06 -1.09 -1.06", "C 1.09 1.06 -1.06", "C -1.06 1.06 1.09", "C -0.17 -1.81 1.81", "C 1.81 0.17 1.81", "C 1.81 -1.81 -0.17", "C -1.88 1.88 0.03", "C -1.88 -0.03 -1.88", "C 0.03 1.88 -1.88", "C -2.74 0.92 -0.92", "C -0.92 2.74 -0.92", "C -0.92 0.92 -2.74"]}, "Bader_charges_and_volumes_in_HSE06": "Mg +1.63 e and 3.2 Å³; As +1.27 e and 9.3 Å³", "elastic_dipole_eV": {"HSE06": [54.1, 54.1, 54.1, 14.5, -14.5, 14.5], "DD-r²SCAN": [54.4, 54.4, 54.4, 14.8, -14.8, 14.8], "r²SCAN": [53.4, 53.4, 53.4, 14.4, -14.4, 14.4]}, "relaxation_volume_Å3": {"HSE06": 18.4, "DD-r²SCAN": 18.5, "r²SCAN": 19.0}, "slopes_of_the_formation_energy": {"meV_per_%_of_biaxial_strain": {"(0 0 1), (0 1 0), (1 0 0)": {"HSE06": -952, "DD-r²SCAN": -968, "r²SCAN": -953}}, "meV_per_%_of_strain_under_uniaxial_stress": {"[1 1 0], [1 0 -1], [0 1 1]": {"HSE06": -618, "DD-r²SCAN": -629, "r²SCAN": -616}, "[1 -1 0], [1 0 1], [0 1 -1]": {"HSE06": -325, "DD-r²SCAN": -329, "r²SCAN": -324}}}}, {"charge": -1, "net_spin_μB": 0, "structure_in_HSE06": {"point_group_within_0.04_Å": "3m", "in_words": "One Mg lies between the sites, with 3 C at 1.81 Å, 3 C at 1.99 Å, 1 As at 2.16 Å and 3 C at 2.26 Å. One As has 3 C at 1.81 Å and 1 Mg at 2.16 Å, and lies 0.22 Å from a site of C, which in the perfect crystal has 4 neighbours at a mean 1.53 Å. A site of C, which in the perfect crystal has 4 neighbours at a mean 1.53 Å, is empty, with 1 As at 1.31 Å and 3 C at 1.88 Å from its middle. The host's other largest moves are C by 0.35 Å, C by 0.35 Å and C by 0.35 Å.", "nearest_atoms_Å": ["As -0.67 0.67 0.67", "Mg 0.58 -0.58 -0.58", "C -1.79 -0.20 1.79", "C 0.20 1.79 1.79", "C -1.79 1.79 -0.20", "C -1.04 -1.15 -1.15", "C 1.15 1.04 -1.15", "C 1.15 -1.15 1.04", "C 1.92 -0.01 -1.92", "C 1.92 -1.92 -0.01", "C 0.01 -1.92 -1.92", "C 0.97 -0.97 -2.77", "C 0.97 -2.77 -0.97", "C 2.77 -0.97 -0.97"]}, "Bader_charges_and_volumes_in_HSE06": "Mg +1.62 e and 3.3 Å³; As +1.07 e and 9.8 Å³", "elastic_dipole_eV": {"HSE06": [57.8, 57.8, 57.8, -10.4, 10.4, 10.4], "DD-r²SCAN": [58.2, 58.2, 58.2, -10.8, 10.8, 10.8], "r²SCAN": [56.8, 56.8, 56.8, -10.7, 10.7, 10.7]}, "relaxation_volume_Å3": {"HSE06": 19.7, "DD-r²SCAN": 19.8, "r²SCAN": 20.2}, "relaxation_volume_with_the_Fermi_level_at_the_conduction_band_Å3": {"HSE06": 18.8, "DD-r²SCAN": 18.9, "r²SCAN": 19.3}, "slopes_of_the_formation_energy": {"meV_per_%_of_biaxial_strain": {"(0 0 1), (0 1 0), (1 0 0)": {"HSE06": -1017, "DD-r²SCAN": -1035, "r²SCAN": -1013}}, "meV_per_%_of_strain_under_uniaxial_stress": {"[1 1 0], [1 0 1], [0 1 -1]": {"HSE06": -608, "DD-r²SCAN": -621, "r²SCAN": -608}, "[1 -1 0], [1 0 -1], [0 1 1]": {"HSE06": -399, "DD-r²SCAN": -404, "r²SCAN": -391}}}}], "levels": [{"transition": "(+1/0)", "above_the_valence_band_eV": {"HSE06": 2.42, "DD-r²SCAN": 2.49, "r²SCAN": 1.86}, "growth_of_its_distance_from_the_valence_band_meV_per_GPa": {"HSE06": 9, "DD-r²SCAN": 9, "r²SCAN": 8}, "growth_of_its_distance_from_the_conduction_band_meV_per_GPa": {"HSE06": -4, "DD-r²SCAN": -4, "r²SCAN": -3}}, {"transition": "(0/-1)", "above_the_valence_band_eV": {"HSE06": 3.26, "DD-r²SCAN": 3.42, "r²SCAN": 2.78}, "growth_of_its_distance_from_the_valence_band_meV_per_GPa": {"HSE06": 8, "DD-r²SCAN": 8, "r²SCAN": 7}, "growth_of_its_distance_from_the_conduction_band_meV_per_GPa": {"HSE06": -3, "DD-r²SCAN": -3, "r²SCAN": -2}}], "agreement_of_the_methods": "Each of the defect's volumes and slopes has 3 methods. Of the 16 that aren't close to zero, they agree on every sign, and their range is a median 2% of the largest size. They agree on the order of the charges' volumes.", "series_in_HSE06": {"hydrostatic_pressure": {"volume_change_%": [-1.5, 0.0, 1.5], "pressure_GPa": [7.27, 0.0, -6.85], "band_gap_eV": [5.365, 5.327, 5.29], "charge_+1": {"change_in_formation_energy_meV": [756, 0, -740], "the_same_at_the_conduction_band_meV": [794, 0, -777], "mean_distance_from_As_to_its_3_nearest_C_Å": [1.847, 1.854, 1.861], "mean_distance_from_Mg_to_its_6_nearest_C_Å": [1.827, 1.837, 1.847]}, "charge_0": {"change_in_formation_energy_meV": [820, 0, -804], "mean_distance_from_Mg_to_its_6_nearest_C_Å": [1.852, 1.863, 1.873], "mean_distance_from_As_to_its_3_nearest_C_Å": [1.819, 1.825, 1.832]}, "charge_-1": {"change_in_formation_energy_meV": [876, 0, -860], "mean_distance_from_Mg_to_its_6_nearest_C_Å": [1.886, 1.897, 1.908], "mean_distance_from_As_to_its_3_nearest_C_Å": [1.801, 1.808, 1.814]}, "(+1/0)_above_the_valence_band_eV": [2.485, 2.421, 2.358], "(0/-1)_above_the_valence_band_eV": [3.32, 3.264, 3.207]}, "biaxial_strain_on_(0 0 1)_unless_another_is_named": {"strain_%": [-2.0, -1.0, 0.0, 1.0, 2.0], "stress_GPa": [-26.75, -12.89, 0.0, 11.97, 23.08], "volume_change_per_unit_strain": 1.76, "band_gap_eV": [5.068, 5.2, 5.327, 4.951, 4.59], "rise_of_the_valence_top_beyond_its_mean_slope_meV": [146, 69, 0, 130, 254], "what_spin–orbit_coupling_would_add_to_that_rise_meV": [0, 0, 0, -5, -5], "charge_+1": {"change_in_formation_energy_meV": [1924, 952, 0, -742, -1480], "the_same_at_the_conduction_band_meV": [1665, 825, 0, -1118, -2217], "mean_distance_from_As_to_its_3_nearest_C_Å": [1.836, 1.845, 1.854, 1.862, 1.87], "mean_distance_from_Mg_to_its_6_nearest_C_Å": [1.814, 1.825, 1.837, 1.849, 1.861]}, "charge_0": {"change_in_formation_energy_meV": [1922, 956, 0, -948, -1889], "mean_distance_from_Mg_to_its_6_nearest_C_Å": [1.839, 1.851, 1.863, 1.875, 1.888], "mean_distance_from_As_to_its_3_nearest_C_Å": [1.809, 1.817, 1.825, 1.833, 1.841]}, "charge_-1": {"change_in_formation_energy_meV": [1910, 953, 0, -1144, -2274], "mean_distance_from_Mg_to_its_6_nearest_C_Å": [1.872, 1.884, 1.897, 1.91, 1.924], "mean_distance_from_As_to_its_3_nearest_C_Å": [1.792, 1.8, 1.808, 1.816, 1.823]}, "(+1/0)_above_the_valence_band_eV": [2.42, 2.425, 2.421, 2.216, 2.013], "(0/-1)_above_the_valence_band_eV": [3.251, 3.261, 3.264, 3.068, 2.878]}, "uniaxial_stress_along_[1 1 0]_unless_another_is_named": {"strain_%": [-1.0, 0.0, 1.0], "stress_GPa": [-12.67, 0.0, 11.93], "volume_change_per_unit_strain": 0.87, "band_gap_eV": [5.246, 5.327, 5.129], "rise_of_the_valence_top_beyond_its_mean_slope_meV": [52, 0, 63], "what_spin–orbit_coupling_would_add_to_that_rise_meV": [-4, 0, -4], "charge_+1": {"direction": ["[1 -1 0]", null, "[1 1 0]"], "change_in_formation_energy_meV": [310, 0, -541], "the_same_at_the_conduction_band_meV": [229, 0, -739], "mean_distance_from_As_to_its_3_nearest_C_Å": [1.85, 1.854, 1.859], "mean_distance_from_Mg_to_its_6_nearest_C_Å": [1.832, 1.837, 1.844]}, "charge_0": {"direction": ["[1 -1 0]", null, "[1 1 0]"], "change_in_formation_energy_meV": [321, 0, -619], "mean_distance_from_Mg_to_its_6_nearest_C_Å": [1.858, 1.863, 1.87], "mean_distance_from_As_to_its_3_nearest_C_Å": [1.822, 1.825, 1.83]}, "charge_-1": {"direction": ["[1 -1 0]", null, "[1 1 0]"], "change_in_formation_energy_meV": [347, 0, -675], "mean_distance_from_Mg_to_its_6_nearest_C_Å": [1.891, 1.897, 1.904], "mean_distance_from_As_to_its_3_nearest_C_Å": [1.805, 1.808, 1.813]}, "(+1/0)_above_the_valence_band_eV": [2.433, 2.421, 2.344], "(0/-1)_above_the_valence_band_eV": [3.29, 3.264, 3.207]}}, "run_times": ["r²SCAN relaxation and search for lower states of the perfect supercell, in the DFT code (256 atoms): 114 s on 8 vCPUs (AMD EPYC).", "r²SCAN relaxation, in the DFT code, 7 runs (256 atoms): 55 to 121 s each on 8 vCPUs (AMD EPYC, AMD EPYC 9755).", "HSE06 relaxation and search for lower states of the perfect supercell, in the DFT code (256 atoms): 571 s on 8 vCPUs (AMD EPYC).", "HSE06 relaxation and search for lower states, in the DFT code, 3 runs (256 atoms): 27 to 46 s each on one H100.", "HSE06 relaxations and searches for lower states under strain of the perfect supercell, in the DFT code, 2 runs (256 atoms): 35 to 40 s each on one H200.", "HSE06 relaxations and searches for lower states under strain of the perfect supercell, in the DFT code, 2 runs (256 atoms): 37 to 60 s each on one H100.", "HSE06 relaxations and searches for lower states under strain, in the DFT code, 3 runs (256 atoms): 143 to 187 s each on one H100.", "DD-r²SCAN relaxation and search for lower states of the perfect supercell, in the DFT code (256 atoms): 37 s on one H200.", "DD-r²SCAN relaxation and search for lower states, in the DFT code, 3 runs (256 atoms): 34 to 45 s each on one H100.", "r²SCAN relaxation and search for lower states, in the DFT code, 3 runs (256 atoms): 160 to 371 s each on 8 vCPUs (AMD EPYC, AMD EPYC 9755, Intel Xeon)."]}